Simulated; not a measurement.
{"formula": "V12Rh3Ga", "space_group": "Pmmm", "property": "orbital make-up of the electronic states", "method": {"name": "r²SCAN, with Löwdin's projections of the states", "program": "our DFT code", "known_error": "In our tests on 61 crystals, our DFT code and VASP agreed within 0.05 eV on a centre and 1 point on a share nine times in ten, but another choice of orbitals often changes a share by 10 to 60% of itself, and typically moves a centre by 0.1 eV, or by 0.3 for an early metal's d and 0.7 for a metal's p."}, "notes": ["Our DFT code projects the states on free atoms' orbitals, made orthogonal by Löwdin's method, and our own script averages over energy, so counts and shares are approximate.", "A shell's centre is the mean energy of the middle 80% of its filled states, over all its element's atoms, and its marks are the means around their 10% and 90% points. Its count includes its share of the bonds, so a formally empty shell has one too.", "Energies are from the Fermi level, and states are counted down to −12 eV, or −17 for V 3d, Ga 4s and Ga 4p. A shell may have gaps between its marks, so its centre is a mean and needn't be a level. Weight in a distant band can pull a mark far out, and the centre too.", "Densities of states are of both spins, and are converged to about 5%, except beside narrow peaks and in dips. Those at the Fermi level are averaged over about 0.1 eV, so beside a steep edge they take in its tail.", "The rest of the states lies in shells that aren't named, such as most elements' outer s, or in no orbital, as between the atoms. Most metals' empty p shells aren't projected on, so their neighbours' counts and shares take in part of that weight."], "structure": {"cell": {"a": 4.735, "b": 4.745, "c": 9.516}, "sites": [["V", "2i", 0.2507, 0, 0], ["V", "2j", 0.2476, 0, 0.5], ["V", "2r", 0, 0.5, 0.1212], ["V", "2r", 0, 0.5, 0.3704], ["V", "4v", 0.5, 0.2497, 0.251], ["Rh", "1f", 0.5, 0.5, 0], ["Rh", "2q", 0, 0, 0.2478], ["Ga", "1h", 0.5, 0.5, 0.5]], "relaxed_in": "r²SCAN", "starting_structure": "a guess, made by putting other elements into another crystal's structure, and relaxing or resizing it with learned potentials"}, "values": {"filled_shells": {"V 3d": {"electrons_per_atom": 3.9, "centre_eV": -1.75, "lower_mark_eV": -4.1, "upper_mark_eV": -0.5}, "Rh 4d": {"electrons_per_atom": 8.2, "centre_eV": -3.76, "lower_mark_eV": -4.7, "upper_mark_eV": -1.9}, "Ga 4s": {"electrons_per_atom": 1.2, "centre_eV": -7.46, "lower_mark_eV": -8.5, "upper_mark_eV": -4.0}, "Ga 4p": {"electrons_per_atom": 2.7, "centre_eV": -3.13, "lower_mark_eV": -5.2, "upper_mark_eV": -1.4}}, "states_at_the_fermi_level_per_eV_per_atom": 0.7, "mean_states_per_eV_per_atom_in_ranges_from_the_fermi_level": {"−1.5 to 0 eV": 1.2, "−0.3 to 0 eV": 0.75, "0 to 0.3 eV": 0.92, "0 to 1.5 eV": 1.02}, "shares_at_the_fermi_level_percent": {"V 3d": 82, "Rh 4d": 6, "Ga 4p": 1, "the rest": 10}, "states_at_the_fermi_level_per_eV_per_atom_of_its_element": {"V 3d": 0.76, "Rh 4d": 0.24, "Ga 4s": 0.014, "Ga 4p": 0.1}}, "ground_state": {"method": "r²SCAN", "program": "our DFT code", "energy_above_hull_meV_per_atom": 5, "magnetic_order": "none"}, "notes_on_the_results": {"notes": ["Within 1.5 eV of the Fermi level the density of states, per eV and atom and averaged over about 0.1 eV, is highest (1.90) at the lower end of that range. Within 1.5 eV of the Fermi level it is lowest (0.68) at +1.20 eV."]}, "run_times": {"this_property": ["Our DFT code, r²SCAN single point with density of states (16 atoms, 256 k-points, 1,372-point k-mesh for the density of states): 88 s on 16 vCPUs (Intel Xeon)."]}}